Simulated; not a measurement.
{"formula": "Ca5NbN5", "space_group": "Pbcm", "property": "effective masses", "method": {"name": "r²SCAN without spin–orbit coupling or phonons, as the bare bands' conductivity masses, averaged over each edge's carriers at 300 K", "program": "The DFT code and BoltzTraP2 26.3.1", "known_error": "We have no test on bands as narrow as its holes', whose masses depend strongly on the functional, and whose real carriers often hop as small polarons, while in our tests the electrons' masses of 12 semiconductors were 8% off HSE06's."}, "notes": ["A carrier's mass is the harmonic mean over directions.", "The distance to the next band is the least at one k-point, among the states within 0.1 eV of the edge.", "Coordinates of k are in the reciprocal axes of the conventional cell.", "The remaining notes are on the crystal's structure and ground state.", "The gap in r²SCAN is typically 20 to 30% too narrow, by our tests."], "values": {"electron_mass_mₑ": 0.45, "electron_masses_by_direction_mₑ": {"along b": 0.4, "along c": 0.42, "along a": 0.58}, "electron_density_of_states_mass_mₑ": 0.45, "effective_density_of_conduction_states_at_300_K_per_cm3": 7.5e+18, "conduction_bottom_at": "Γ", "distance_to_the_next_conduction_band_eV": 0.44, "hole_mass_mₑ": 4.9, "hole_masses_by_direction_mₑ": {"along c": 2.6, "along b": 6.4, "along a": 13}, "hole_density_of_states_mass_mₑ": 5.3, "effective_density_of_valence_states_at_300_K_per_cm3": 3.1e+20, "valence_top_at": "zone-boundary point k = (0.5, 0, 0)", "distance_to_the_next_valence_band_eV": 0.0}, "structure": {"cell": {"a": 6.134, "b": 16.93, "c": 6.881}, "sites": [["Ca", "4c", 0.0284, 0.25, 0], ["Ca", "4d", 0.1757, 0.081, 0.25], ["Ca", "4d", 0.4964, 0.2356, 0.25], ["Ca", "8e", 0.3113, 0.58, 0.0057], ["Nb", "4d", 0.2586, 0.4068, 0.25], ["N", "4d", 0.0417, 0.9431, 0.25], ["N", "4d", 0.1521, 0.6761, 0.25], ["N", "4d", 0.4629, 0.4935, 0.25], ["N", "8e", 0.3419, 0.157, 0.5218]], "relaxed_in": "r²SCAN", "starting_structure": "a guess, made by putting other elements into another crystal's structure, and relaxing or resizing it with learned potentials"}, "ground_state": {"method": "r²SCAN", "program": "dft", "energy_above_hull_meV_per_atom": 0, "magnetic_order": "none"}, "run_times": {"this_property": ["r²SCAN single point with band energies, 6 runs (44 atoms, 18 k-points): from 18 s (bands at 24 k-points) to 2.1 min (bands at 320 k-points) on 16 vCPUs (AMD EPYC), summing to 7.0 min.", "BoltzTraP2, band interpolation and Boltzmann transport (44 atoms, 14 bands, 387 irreducible k-points): 10 s on 4 vCPUs (AMD EPYC).", "Together these used 1.9 vCPU-hours."]}}